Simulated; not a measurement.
{"material": "I4/mmm Pt₂Si(100) on Cc BiScO₃(010)", "family": "metals on semiconductors and insulators", "design": {"substrate": "BiScO3", "film": "Pt2Si", "fit": 1}, "method": "One abrupt interface between two stoichiometric slabs in vacuum, at 0 K, with the film strained to the substrate. Indices are on the axes of each space group's standard setting. Each crystal was relaxed beforehand in r²SCAN+rVV10 in VASP. The learned potential PET-MAD ranked its faces and endings, and with D3 chose the arrangement, and but for magnetic metals and some other magnets set the film's thinning and inner displacements and each slab's far face, which DFT holds as they are. r²SCAN+rVV10 in our DFT code (PAW, 480 eV, dipole correction) relaxed up to 6 Å on each side of the interface, and the same atoms of each slab alone, for up to three pairs of endings. The values are those of the pair with the highest work of separation less the cost of its two cuts, which is the potential's less what the bare slabs gain in DFT. That pair's bare substrate is then looked up in a table, made once beforehand, of the slabs that this library's calculations relaxed for the same cut of that face. The lowest in the same cell and on the same k-mesh is taken, unless one on another mesh, or in a smaller cell that tiles this one, is clearly lower. Any with more paired anions is passed over. The table's slab is run as it stands, in this cell and on this k-mesh, and here it's 0.09 J/m² lower than the search's own. So the work of separation, the substrate's bare levels and the dipole are that slab's. The bare film is the search's own, and may not be its lowest. The field that carries the joined cell's band edges to the interface is still fitted with the search's own slab. Band edges are those of the unstrained bulk crystals in HSE06, plus any spin–orbit shift, lined up by the atoms' potentials in each slab's middle, and followed to the interface along any field there. The spin–orbit shifts of BiScO₃ are HSE06's own, on that build. They're how far the whole zone's edges move, against the mean potential, when the coupling is turned on.", "check_against_measurements": {"summary": "The barriers were compared with published measurements on 249 pairs, whatever face was measured and with a pair's two barriers related by its measured gap, and were 0.45 eV off for electrons and 0.53 for holes (root mean square), with the largest misses on wide gaps. Their differences between two substrates under one metal beat predicting none, though for electrons only narrowly without the gaps of over 5 eV, but those between two metals on one substrate didn't: they were 0.44 eV off against 0.38, though 70% of those measured at 0.2 eV or more had the right sign. The works were compared with those of 62 pairs, mostly from liquid drops on ceramics or glass and then raised by 28% (the median by which the solid metals' calculated surface energies exceed their liquids' measured surface tensions), and were 0.76 J/m² too high on average, most of all on nitrides, SiC and diamond, and their differences were worse than predicting none (1.04 against 0.54 J/m²). The dipole is unchecked. Where two metals' barriers were calculated to differ by 0.65 eV or more, the measured difference was typically a third of that, so a ranking of metals is the calculation's, and may not hold in real contacts. The 25 electron barriers that were calculated at 0.6 eV or less, with 1.5 eV or more for holes, were 0.5 eV too low on average. About a fifth of the library was added after this comparison: most of its magnets, ordered alloys and semimetals, every crystal of over 24 atoms, and those with Pr, Nd or a noble gas. Eleven electron barriers with those metals, seven of them Cr's, were then 0.77 eV off, or 0.43 without Cr on BN, which was 2.2 eV too low. Three more were stopped unfinished.", "properties": {"electron barrier": {"bar": "missed, with an error in a change of substrate of 0.63 eV, against a bar of 0.40 and 1.31 for predicting no change", "least_change_taken_as_resolved": "0.65 eV"}, "hole barrier": {"bar": "missed, with an error in a change of substrate of 0.80 eV, against a bar of 0.40 and 1.71 for predicting no change", "least_change_taken_as_resolved": "0.8 eV"}}, "failed": {"a barrier's change between two metals on one substrate": "an error of 0.44 eV, against a bar of 0.40 and 0.38 for predicting no change", "work of separation": "an error in a change of 1.04 J/m², against a bar of 0.45 and 0.54 for predicting no change"}}, "known_limit": "Against measurements of liquid metals on crystals with a gap, this method's works of separation did worse than predicting no change. They are those of ideal, clean faces, and can be many times the measured ones, above all on diamond, SiC and nitrides.", "warnings": ["Nothing tests how far the two crystals would react in time, or whether this interface could be grown. Other faces, endings or oxygen contents can give very different values."], "caution": "Some of these results are doubtful; see the notes after them.", "substrate": {"formula": "BiScO3", "space_group": "Cc", "lattice_lengths_A": [9.855, 5.791, 10.05], "face": "(010)", "cells_in_the_ending": 1, "outer_planes_before_relaxing": "O₄, Bi₂O₂ at 0.9 Å, Sc₄ at 1.3 Å, Bi₂O₂ at 1.7 Å", "on_the_relaxed_bare_face": "each element's outermost atom lies at a depth of 0.0 Å for Bi, 0.4 Å for O and 1.5 Å for Sc", "hse06_gap_eV": 3.52, "r2scan_rvv10_gap_without_spin_orbit_coupling_eV": 3.1, "spin_orbit_coupling_included": true, "bare_ionisation_energy_eV": 6.54, "bare_electron_affinity_eV": 3.03}, "film": {"formula": "Pt2Si", "space_group": "I4/mmm", "lattice_lengths_A": [3.938, 3.938, 5.954], "face": "(100)", "cells_in_the_ending": 1, "outer_planes_before_relaxing": "Pt₂Si, Pt₂Si at 2.0 Å", "on_the_relaxed_bare_face": "each element's outermost atom lies at a depth of 0.0 Å for Si and 0.2 Å for Pt", "note": "The lattice lengths are the unstrained crystal's, and the bare levels the strained film's.", "bare_work_function_eV": 5.33}, "fit": "4 cells of Pt₂Si(100) on 1 of BiScO₃(010), with [02-1] along [100], in 94.0 Å² and 212 atoms; the film is strained by +2.7% and −2.4% in the plane and +0.3% along its normal", "values": {"electron_barrier_eV": 1.09, "hole_barrier_eV": 2.43, "work_of_separation_J_per_m2": 1.53, "shortest_distance_across_A": 1.68, "interface_dipole_eV": 1.21}, "standard_errors": {}, "definitions": {"electron_barrier_eV": "The substrate's conduction edge less the Fermi level.", "hole_barrier_eV": "The Fermi level less the substrate's valence edge.", "work_of_separation_J_per_m2": "The energy to part the interface into two relaxed slabs, with the film still strained.", "shortest_distance_across_A": "The shortest distance between an atom of the substrate and one of the film.", "interface_dipole_eV": "How far joining raises the film's levels against the substrate's, from where a common vacuum level puts them."}, "search": ["the learned potential PET-MAD, with D3's dispersion, relaxed 32 placings, and has a work of separation of 1.62 J/m² for this one, against its own bare slabs", "BiScO₃ ends, before relaxing and in one cell of its face, in O₄, Bi₂O₂ at 0.9 Å, Sc₄ at 1.3 Å, Bi₂O₂ at 1.7 Å", "Pt₂Si ends, before relaxing and in one cell of its face, in Pt₂Si, Pt₂Si at 2.0 Å"], "other_endings": [], "bonding": "shortest distance across 1.68 Å (Si–O, the film's atom first); contacts within 1.17 times their covalent radii and 0.7 Å of both atoms' shortest: Si–O 3.2 per nm² at 1.68–1.70 Å, Pt–O 4.3 per nm² at 2.10–2.36 Å, Pt–Bi 3.2 per nm² at 2.76–2.88 Å, Pt–Sc 4.3 per nm² at 3.14–3.25 Å", "structure": {"cell_A": [[9.855, 0.0, 0.0], [3.164, 9.539, 0.0], [0.0, 0.0, 44.8]], "symbols": "O O O O O O Bi Bi Sc Sc Sc Sc Bi Bi O O O O O O O O O O O O Bi Bi Sc Sc Sc Sc Bi Bi O O O O O O O O O O O O Bi Bi Sc Sc Sc Sc Bi Bi O O O O O O O O O O O O Bi Bi Sc Sc Sc Sc Bi Bi O O O O O O O O O O O O Bi Bi Sc Sc Sc Sc Bi Bi O O O O O O O O O O O O Bi Bi Sc Sc Sc Sc Bi Bi O O O O O O O O O O O O Bi Bi Sc Sc Sc Sc Bi Bi O O O O O O Pt Pt Si Pt Pt Si Pt Pt Si Pt Pt Si Pt Pt Si Pt Pt Si Pt Pt Si Pt Pt Si Pt Pt Si Pt Pt Si Pt Pt Si Pt Pt Si Pt Pt Si Pt Pt Si Pt Pt Si Pt Pt Si Pt Pt Si Pt Pt Si Pt Pt Si Pt Pt Si Pt Pt Si Pt Pt Si Pt Pt Si Pt Pt Si", "substrate_atoms": 140, "positions_from_the_learned_potential_A": [[7.74, 7.41, 6.72], [2.59, 7.51, 6.77], [5.26, 9.18, 7.08], [6.7, 0.19, 7.05], [3.4, 2.34, 7.51], [6.53, 4.52, 7.77], [7.87, 9.28, 7.57], [4.43, 7.35, 7.61], [4.74, 3.57, 8.23], [7.9, 6.06, 8.09], [1.8, 1.29, 8.16], [11.24, 8.62, 7.91], [7.83, 2.64, 8.31], [11.28, 4.93, 8.43], [9.55, 0.69, 8.41], [10.02, 6.95, 8.5], [3.65, 4.88, 9.24], [9.03, 4.47, 8.91], [5.85, 2.31, 9.31], [1.3, 2.96, 9.43], [3.16, 7.68, 9.5], [7.55, 7.34, 9.66], [10.59, 9.2, 9.92], [2.15, 0.26, 9.88], [8.32, 2.32, 10.47], [11.11, 5.44, 10.55], [9.8, 0.09, 10.47], [9.66, 7.33, 10.62], [9.81, 3.66, 10.88], [3.26, 6.06, 10.92], [6.54, 1.27, 10.97], [6.41, 8.46, 11.0], [3.12, 2.5, 11.25], [6.53, 4.78, 11.35], [4.63, 0.48, 11.36], [5.16, 6.8, 11.4], [8.57, 4.82, 12.15], [3.68, 4.45, 12.17], [1.12, 2.53, 12.18], [6.08, 2.87, 12.23], [7.66, 7.64, 12.56], [2.7, 7.3, 12.61], [5.27, 9.22, 12.62], [6.99, 0.05, 12.64], [3.53, 2.05, 13.44], [6.17, 5.29, 13.45], [4.95, 0.03, 13.49], [4.72, 7.3, 13.51], [4.84, 3.66, 13.81], [8.11, 6.05, 13.83], [1.6, 1.28, 13.85], [11.35, 8.43, 13.87], [8.06, 2.53, 14.18], [1.6, 4.8, 14.19], [9.52, 0.52, 14.24], [10.04, 6.82, 14.24], [3.64, 4.82, 15.05], [8.61, 4.45, 15.07], [6.05, 2.53, 15.08], [1.15, 2.87, 15.12], [2.73, 7.64, 15.46], [7.63, 7.3, 15.5], [10.19, 9.22, 15.51], [2.06, 0.05, 15.53], [8.46, 2.05, 16.34], [11.1, 5.29, 16.34], [0.02, 0.03, 16.39], [9.65, 7.3, 16.4], [9.77, 3.66, 16.71], [3.18, 6.05, 16.73], [6.53, 1.28, 16.75], [6.43, 8.43, 16.77], [3.14, 2.53, 17.07], [6.53, 4.8, 17.09], [4.59, 0.52, 17.14], [5.11, 6.82, 17.14], [8.57, 4.82, 17.94], [3.68, 4.45, 17.96], [1.12, 2.53, 17.98], [6.08, 2.87, 18.02], [7.66, 7.64, 18.35], [2.7, 7.3, 18.4], [5.27, 9.22, 18.41], [6.99, 0.05, 18.43], [3.53, 2.05, 19.23], [6.17, 5.29, 19.24], [4.95, 0.03, 19.28], [4.72, 7.3, 19.3], [4.84, 3.66, 19.6], [8.11, 6.05, 19.63], [1.6, 1.28, 19.64], [11.35, 8.43, 19.66], [8.06, 2.53, 19.97], [1.6, 4.8, 19.98], [9.52, 0.52, 20.03], [10.04, 6.82, 20.03], [3.64, 4.82, 20.84], [8.61, 4.45, 20.86], [6.05, 2.53, 20.87], [1.15, 2.87, 20.92], [2.7, 7.64, 21.27], [7.6, 7.31, 21.27], [10.21, 9.24, 21.3], [2.07, 0.08, 21.35], [8.5, 2.04, 22.11], [11.12, 5.27, 22.13], [9.86, 0.03, 22.15], [9.62, 7.31, 22.19], [9.8, 3.67, 22.5], [3.16, 6.06, 22.56], [6.58, 1.27, 22.58], [6.43, 8.43, 22.56], [3.21, 2.54, 22.75], [6.51, 4.77, 22.72], [4.63, 0.52, 22.88], [4.99, 7.0, 22.98], [8.55, 4.97, 23.49], [3.92, 4.43, 23.57], [1.21, 2.53, 23.71], [6.24, 2.91, 23.82], [7.7, 7.61, 24.07], [2.59, 7.14, 24.39], [5.62, 9.26, 24.45], [6.98, 0.0, 24.22], [3.66, 2.1, 24.91], [6.21, 5.41, 24.83], [7.95, 9.52, 25.04], [4.83, 7.16, 25.22], [4.94, 3.69, 25.26], [8.15, 5.91, 25.22], [1.6, 1.33, 25.27], [11.37, 8.51, 25.35], [8.21, 2.09, 26.38], [11.54, 5.15, 26.2], [9.58, 0.5, 25.42], [9.68, 7.24, 25.93], [3.92, 5.17, 26.23], [9.04, 4.31, 26.11], [6.24, 3.74, 26.98], [1.84, 2.77, 26.78], [7.11, 3.47, 37.97], [8.7, 1.22, 37.98], [6.28, 1.15, 38.08], [10.29, 9.48, 36.05], [5.43, 2.37, 36.05], [6.23, 4.73, 36.16], [7.07, 3.54, 34.11], [8.74, 1.16, 34.11], [6.28, 1.16, 34.12], [10.27, 9.51, 32.15], [5.44, 2.35, 32.15], [6.22, 4.74, 32.14], [7.07, 3.53, 30.19], [8.7, 1.18, 30.26], [6.25, 1.14, 30.11], [10.37, 9.52, 28.19], [5.18, 2.42, 28.34], [6.54, 4.81, 28.22], [3.86, 1.08, 37.97], [8.61, 8.37, 37.98], [6.19, 8.31, 38.08], [7.03, 7.1, 36.05], [5.34, 9.52, 36.05], [2.98, 2.35, 36.16], [3.81, 1.15, 34.11], [8.65, 8.32, 34.11], [6.19, 8.31, 34.12], [7.03, 7.12, 32.13], [5.37, 9.48, 32.13], [2.97, 2.32, 32.14], [3.8, 1.11, 30.2], [8.68, 8.33, 30.14], [6.23, 8.27, 30.07], [7.16, 7.06, 28.14], [2.11, 0.01, 28.25], [2.85, 2.33, 28.09], [3.77, 8.24, 37.97], [5.36, 5.99, 37.98], [2.93, 5.92, 38.08], [3.78, 4.71, 36.05], [11.94, 7.14, 36.05], [12.74, 9.5, 36.16], [3.72, 8.31, 34.11], [5.4, 5.93, 34.11], [2.93, 5.93, 34.12], [3.78, 4.7, 32.15], [11.94, 7.12, 32.18], [12.75, 9.5, 32.15], [3.75, 8.2, 30.24], [5.43, 5.9, 30.14], [2.91, 5.9, 30.21], [3.56, 4.76, 28.3], [11.81, 7.15, 28.24], [12.78, 9.35, 28.29], [10.37, 5.85, 37.97], [2.1, 3.6, 37.98], [9.53, 3.54, 38.08], [10.38, 2.33, 36.05], [8.69, 4.75, 36.05], [9.49, 7.12, 36.16], [10.32, 5.92, 34.11], [2.14, 3.55, 34.11], [9.53, 3.54, 34.12], [10.37, 2.35, 32.16], [8.67, 4.76, 32.18], [9.48, 7.15, 32.14], [10.31, 5.93, 30.26], [2.11, 3.49, 30.19], [9.51, 3.62, 30.19], [10.17, 2.23, 28.34], [9.05, 4.89, 28.15], [9.46, 7.36, 27.61]], "relaxed_positions_A": [[7.74, 7.41, 6.72], [2.59, 7.51, 6.77], [5.26, 9.18, 7.08], [6.7, 0.19, 7.05], [3.4, 2.34, 7.51], [6.53, 4.52, 7.77], [7.87, 9.28, 7.57], [4.43, 7.35, 7.61], [4.74, 3.57, 8.23], [7.9, 6.06, 8.09], [1.8, 1.29, 8.16], [11.24, 8.62, 7.91], [7.83, 2.64, 8.31], [11.28, 4.93, 8.43], [9.55, 0.69, 8.41], [10.02, 6.95, 8.5], [3.65, 4.88, 9.24], [9.03, 4.47, 8.91], [5.85, 2.31, 9.31], [1.3, 2.96, 9.43], [3.16, 7.68, 9.5], [7.55, 7.34, 9.66], [10.59, 9.2, 9.92], [2.15, 0.26, 9.88], [8.32, 2.32, 10.47], [11.11, 5.44, 10.55], [9.8, 0.09, 10.47], [9.66, 7.33, 10.62], [9.81, 3.66, 10.88], [3.26, 6.06, 10.92], [6.54, 1.27, 10.97], [6.41, 8.46, 11.0], [3.12, 2.5, 11.25], [6.53, 4.78, 11.35], [4.63, 0.48, 11.36], [5.16, 6.8, 11.4], [8.57, 4.82, 12.15], [3.68, 4.45, 12.17], [1.12, 2.53, 12.18], [6.08, 2.87, 12.23], [7.66, 7.64, 12.56], [2.7, 7.3, 12.61], [5.27, 9.22, 12.62], [6.99, 0.05, 12.64], [3.53, 2.05, 13.44], [6.17, 5.29, 13.45], [4.95, 0.03, 13.49], [4.72, 7.3, 13.51], [4.84, 3.66, 13.81], [8.11, 6.05, 13.83], [1.6, 1.28, 13.85], [11.35, 8.43, 13.87], [8.06, 2.53, 14.18], [1.6, 4.8, 14.19], [9.52, 0.52, 14.24], [10.04, 6.82, 14.24], [3.64, 4.82, 15.05], [8.61, 4.45, 15.07], [6.05, 2.53, 15.08], [1.15, 2.87, 15.12], [2.73, 7.64, 15.46], [7.63, 7.3, 15.5], [10.19, 9.22, 15.51], [2.06, 0.05, 15.53], [8.46, 2.05, 16.34], [11.1, 5.29, 16.34], [0.02, 0.03, 16.39], [9.65, 7.3, 16.4], [9.77, 3.66, 16.71], [3.18, 6.05, 16.73], [6.53, 1.28, 16.75], [6.43, 8.43, 16.77], [3.14, 2.53, 17.07], [6.53, 4.8, 17.09], [4.59, 0.52, 17.14], [5.11, 6.82, 17.14], [8.57, 4.82, 17.94], [3.68, 4.45, 17.96], [1.12, 2.53, 17.98], [6.08, 2.87, 18.02], [7.66, 7.64, 18.35], [2.7, 7.3, 18.4], [5.27, 9.22, 18.41], [6.99, 0.05, 18.43], [3.53, 2.05, 19.23], [6.17, 5.29, 19.24], [4.95, 0.03, 19.28], [4.72, 7.3, 19.3], [4.84, 3.66, 19.6], [8.11, 6.05, 19.63], [1.6, 1.28, 19.64], [11.35, 8.43, 19.66], [8.06, 2.53, 19.97], [1.6, 4.8, 19.98], [9.52, 0.52, 20.03], [10.04, 6.82, 20.03], [3.64, 4.82, 20.84], [8.61, 4.45, 20.86], [6.05, 2.53, 20.87], [1.15, 2.87, 20.92], [2.68, 7.64, 21.28], [7.6, 7.3, 21.28], [10.19, 9.24, 21.28], [2.06, 0.09, 21.36], [8.5, 2.03, 22.1], [11.1, 5.27, 22.12], [9.87, 0.04, 22.15], [9.63, 7.31, 22.18], [9.8, 3.66, 22.52], [3.15, 6.06, 22.57], [6.57, 1.27, 22.58], [6.43, 8.43, 22.57], [3.21, 2.52, 22.76], [6.53, 4.79, 22.72], [4.63, 0.5, 22.89], [4.96, 7.03, 23.0], [8.54, 4.95, 23.52], [3.87, 4.42, 23.57], [1.22, 2.52, 23.72], [6.23, 2.93, 23.77], [7.69, 7.6, 24.09], [2.52, 7.07, 24.44], [5.61, 9.27, 24.45], [6.98, -0.01, 24.2], [3.68, 2.07, 24.89], [6.2, 5.42, 24.82], [7.94, 9.51, 25.07], [4.86, 7.17, 25.24], [4.94, 3.68, 25.22], [8.15, 5.93, 25.25], [1.63, 1.35, 25.32], [11.36, 8.54, 25.36], [8.24, 2.07, 26.43], [11.58, 5.24, 26.09], [9.59, 0.5, 25.43], [9.67, 7.27, 26.01], [3.92, 5.14, 26.21], [9.22, 4.47, 26.15], [6.24, 3.69, 26.89], [1.97, 2.9, 26.75], [7.15, 3.46, 37.98], [8.74, 1.21, 37.99], [6.32, 1.14, 38.09], [10.33, 9.47, 36.07], [5.47, 2.36, 36.07], [6.27, 4.72, 36.17], [7.11, 3.53, 34.12], [8.79, 1.15, 34.13], [6.32, 1.15, 34.14], [10.3, 9.49, 32.15], [5.5, 2.35, 32.14], [6.27, 4.73, 32.15], [7.12, 3.55, 30.16], [8.75, 1.14, 30.27], [6.29, 1.14, 30.15], [10.39, 9.54, 28.17], [5.23, 2.36, 28.34], [6.39, 4.78, 28.17], [3.9, 1.08, 37.98], [8.65, 8.36, 37.99], [6.23, 8.3, 38.09], [7.07, 7.09, 36.07], [5.38, 9.51, 36.07], [3.02, 2.34, 36.17], [3.85, 1.14, 34.12], [8.7, 8.31, 34.13], [6.23, 8.3, 34.14], [7.07, 7.12, 32.13], [5.4, 9.48, 32.15], [3.02, 2.32, 32.15], [3.83, 1.09, 30.21], [8.73, 8.31, 30.1], [6.26, 8.27, 30.1], [7.12, 7.03, 28.13], [2.17, 0.02, 28.21], [2.88, 2.35, 28.07], [3.81, 8.23, 37.98], [5.4, 5.98, 37.99], [2.97, 5.91, 38.09], [3.82, 4.7, 36.07], [11.98, 7.13, 36.07], [12.78, 9.49, 36.17], [3.76, 8.3, 34.12], [5.44, 5.92, 34.13], [2.98, 5.92, 34.14], [3.8, 4.7, 32.17], [11.98, 7.12, 32.19], [12.78, 9.48, 32.17], [3.77, 8.22, 30.24], [5.46, 5.93, 30.2], [2.93, 5.9, 30.24], [3.73, 4.84, 28.32], [11.85, 7.13, 28.23], [12.83, 9.35, 28.27], [10.41, 5.85, 37.98], [2.14, 3.59, 37.99], [9.57, 3.53, 38.09], [10.42, 2.32, 36.07], [8.73, 4.74, 36.07], [9.53, 7.11, 36.17], [10.36, 5.91, 34.12], [2.19, 3.54, 34.13], [9.58, 3.53, 34.14], [10.42, 2.34, 32.17], [8.72, 4.76, 32.2], [9.51, 7.14, 32.13], [10.35, 5.93, 30.24], [2.18, 3.49, 30.17], [9.57, 3.6, 30.24], [10.22, 2.22, 28.34], [8.88, 4.72, 28.21], [9.46, 7.34, 27.7]], "largest_force_eV_per_A": 0.053}, "notes_on_the_results": {"warnings": ["Alone, the slab of BiScO₃ has rearranged, moving an atom of Bi by 1.4 Å. Its bare levels are that slab's, and the work is measured against it.", "The method joins the film to the table's slab again only where under 0.5 J/m² of work is left, so this joined cell is the search's own, and may not be the lowest. A lower one would have a higher work, and could have another line-up and dipole.", "The comparison with measurements had each search's own bare slabs and joined cell, so it doesn't test a work that is found this way.", "The comparison with measurements had no search of the whole zone, and took every spin–orbit shift from r²SCAN, so it doesn't test how the edges of BiScO₃ are found here."]}, "run_times": ["structure search with the learned potential PET-MAD and D3 (212 atoms): 730 s on 16 vCPUs (AMD EPYC).", "r²SCAN+rVV10 potentials and edges of a bulk crystal in our DFT code (20 atoms): 12 s on 16 vCPUs (AMD EPYC).", "HSE06 band edges of a bulk crystal in our DFT code (20 atoms): 8 s on 60 vCPUs (AMD EPYC).", "r²SCAN+rVV10 relaxation of a slab in our DFT code, 3 runs (72 to 212 atoms): 91 to 1,334 s each on 16 vCPUs (AMD EPYC, Intel Xeon).", "r²SCAN+rVV10 single point of a slab in our DFT code (212 atoms): 454 s on 60 vCPUs (Intel Xeon).", "r²SCAN+rVV10 single point of a slab in our DFT code, 2 runs (72 to 140 atoms): 79 to 160 s each on 16 vCPUs (AMD EPYC).", "r²SCAN+rVV10 single point of the table's slab in our DFT code (140 atoms): 225 s on 16 vCPUs (AMD EPYC).", "HSE06 band edges of BiScO₃, at listed points and over the zone, in our DFT code (20 atoms): 48 s on 16 vCPUs (Intel Xeon).", "HSE06 band edges of BiScO₃ over the zone, without and with spin–orbit coupling, each started from r²SCAN, in our DFT code (20 atoms): 552 s on 16 vCPUs (Intel Xeon)."]}